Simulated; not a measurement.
{"material": "Fm-3m LiBr(100) on Pnma La₂TiO₅(100)", "family": "junctions of semiconductors and insulators", "design": {"substrate": "La2TiO5", "film": "LiBr", "fit": 1}, "method": "One abrupt interface between two stoichiometric slabs in vacuum, at 0 K, with the film strained to the substrate. Indices are on the axes of each space group's standard setting. Each crystal was relaxed beforehand in r²SCAN+rVV10 in VASP. The learned potential PET-MAD ranked its faces and endings, and with D3 chose the arrangement, and but for magnetic metals and some other magnets set the film's thinning and inner displacements and each slab's far face, which DFT holds as they are. r²SCAN+rVV10 in our DFT code (PAW, 480 eV, dipole correction) relaxed up to 6 Å on each side of the interface, and the same atoms of each slab alone, for up to three pairs of endings. The values are those of the pair with the highest work of separation less the cost of its two cuts, which is the potential's less what the bare slabs gain in DFT. Band edges are those of the unstrained bulk crystals in HSE06, plus any spin–orbit shift from r²SCAN in VASP, lined up by the atoms' potentials in each slab's middle, and followed to the interface along any field there.", "check_against_measurements": {"summary": "The valence offsets were compared with published measurements on 103 pairs, whatever face was measured, and the conduction offsets on 40, many of them derived from measured gaps. They were 0.91 and 0.93 eV off (root mean square). Half of the valence offsets were within 0.38 eV, but 19 missed by over 1 eV, and the worst by 3.9 eV. Sorted afterwards, those with a face that is said to be made neutral by a partly filled plane, or with a warning of a field, did no better than predicting no change, and those with a gap of over 6 eV were about 1.2 eV off. The work and the dipole are unchecked. About a fifth of the library was added after this comparison: most of its magnets, ordered alloys and semimetals, every crystal of over 24 atoms, and those with Pr, Nd or a noble gas.", "properties": {"valence offset": {"bar": "missed, with a mean error in a change of 0.92 eV, against a bar of 0.35 and 1.76 for predicting no change", "least_change_taken_as_resolved": "0.95 eV"}, "conduction offset": {"bar": "missed, with a mean error in a change of 0.70 eV, against a bar of 0.35 and 1.42 for predicting no change", "least_change_taken_as_resolved": "0.95 eV"}}}, "known_limit": "Our DFT code often warns that a k-mesh, which is shifted off Γ, lacks the crystal's symmetry. For 107 bulk crystals with that warning, the HSE06 gaps were within 0.1 eV of VASP's. Its effect on the slabs is untested.", "warnings": ["Only those faces of La₂TiO₅ that have small cells were tried, so it may have one of lower energy.", "Nothing tests how far the two crystals would react in time, or whether this interface could be grown. Other faces, endings or oxygen contents can give very different values."], "caution": "Some of these results are doubtful; see the notes after them.", "substrate": {"formula": "La2TiO5", "space_group": "Pnma", "lattice_lengths_A": [10.996, 3.919, 11.378], "face": "(100)", "cells_in_the_ending": 1, "outer_planes_before_relaxing": "O, O at 0.5 Å, La at 1.1 Å, La at 1.6 Å (the cut goes through a plane of O₂, and leaves it partly filled, with O)", "on_the_relaxed_bare_face": "each element's outermost atom lies at a depth of 0.0 Å for O, 0.7 Å for La and 1.4 Å for Ti", "hse06_gap_eV": 5.09, "r2scan_rvv10_gap_without_spin_orbit_coupling_eV": 3.82, "spin_orbit_coupling_included": true, "bare_ionisation_energy_eV": 6.49, "bare_electron_affinity_eV": 1.39}, "film": {"formula": "LiBr", "space_group": "Fm-3m", "lattice_lengths_A": [5.442, 5.442, 5.442], "face": "(100)", "cells_in_the_ending": 1, "outer_planes_before_relaxing": "LiBr, LiBr at 2.7 Å", "on_the_relaxed_bare_face": "each element's outermost atom lies at a depth of 0.0 Å for Br and 0.2 Å for Li", "note": "The lattice lengths are the unstrained crystal's, and the bare levels the strained film's.", "hse06_gap_eV": 6.13, "r2scan_rvv10_gap_without_spin_orbit_coupling_eV": 5.91, "spin_orbit_coupling_included": true, "bare_ionisation_energy_eV": 7.15, "bare_electron_affinity_eV": 1.02}, "fit": "3 cells of LiBr(100) on 1 of La₂TiO₅(100), with [011] along [010], in 44.6 Å² and 106 atoms; the film is strained by +1.9% and −1.4% in the plane and +0.1% along its normal", "values": {"valence_offset_eV": 0.02, "conduction_offset_eV": 1.06, "work_of_separation_J_per_m2": 0.99, "shortest_distance_across_A": 1.81, "interface_dipole_eV": 0.68, "alignment": "between types I and II, as the two valence edges are nearly level"}, "standard_errors": {}, "definitions": {"valence_offset_eV": "The film's valence edge less the substrate's.", "conduction_offset_eV": "The film's conduction edge less the substrate's.", "work_of_separation_J_per_m2": "The energy to part the interface into two relaxed slabs, with the film still strained.", "shortest_distance_across_A": "The shortest distance between an atom of the substrate and one of the film.", "interface_dipole_eV": "How far joining raises the film's levels against the substrate's, from where a common vacuum level puts them."}, "search": ["the learned potential PET-MAD, with D3's dispersion, relaxed 32 placings, and has a work of separation of 1.08 J/m² for this one", "La₂TiO₅ ends, before relaxing and in one cell of its face, in O, O at 0.5 Å, La at 1.1 Å, La at 1.6 Å (the cut goes through a plane of O₂, and leaves it partly filled, with O)", "LiBr ends, before relaxing and in one cell of its face, in LiBr, LiBr at 2.7 Å"], "other_endings": [], "bonding": "shortest distance across 1.81 Å (Li–O, the film's atom first); contacts within 1.17 times their covalent radii and 0.7 Å of both atoms' shortest: Li–O 4.5 per nm² at 1.81–1.84 Å, Br–La 9.0 per nm² at 3.28–3.51 Å, Li–La 2.2 per nm² at 3.81 Å", "structure": {"cell_A": [[3.919, 0.0, 0.0], [0.0, 11.378, 0.0], [0.0, 0.0, 53.76]], "symbols": "O O La La Ti O O O O O O Ti La La O O O O La La Ti O O O O O O Ti La La O O O O La La Ti O O O O O O Ti La La O O O O La La Ti O O O O O O Ti La La O O Li Br Li Br Li Br Li Br Li Br Li Br Li Br Li Br Li Br Li Br Li Br Li Br Li Br Li Br Li Br Li Br Li Br Li Br Li Br Li Br Li Br", "substrate_atoms": 64, "positions_from_the_learned_potential_A": [[2.15, 6.86, 7.22], [1.03, 2.66, 7.22], [1.01, 8.63, 7.92], [1.02, 4.95, 8.08], [1.01, 1.66, 8.64], [2.92, 8.74, 9.23], [1.0, 11.03, 8.84], [2.96, 1.52, 9.22], [0.92, 7.02, 9.69], [2.93, 5.19, 9.47], [1.0, 3.17, 9.79], [2.89, 6.99, 10.06], [2.95, 10.84, 10.47], [2.95, 3.27, 11.08], [2.91, 7.2, 11.81], [0.99, 10.2, 11.94], [2.94, 1.16, 12.19], [0.98, 3.76, 12.51], [0.98, 8.13, 13.15], [0.98, 0.7, 13.59], [0.98, 4.23, 14.23], [2.94, 8.29, 14.51], [0.98, 6.08, 14.59], [2.94, 4.27, 14.71], [0.98, 9.96, 14.98], [2.94, 0.39, 15.1], [0.98, 2.6, 15.19], [2.94, 9.92, 15.47], [2.94, 6.38, 16.1], [2.94, 2.44, 16.54], [2.94, 9.44, 17.19], [0.98, 6.85, 17.5], [2.94, 4.53, 17.69], [0.98, 1.93, 18.0], [0.98, 8.94, 18.65], [0.98, 4.99, 19.09], [0.98, 1.46, 19.72], [2.94, 8.77, 20.0], [0.98, 10.99, 20.09], [2.94, 1.42, 20.21], [0.98, 7.11, 20.48], [2.94, 5.3, 20.6], [0.98, 3.09, 20.69], [2.94, 7.14, 20.97], [2.94, 10.68, 21.6], [2.94, 3.25, 22.04], [2.94, 7.62, 22.69], [0.98, 10.18, 22.97], [2.95, 1.16, 23.24], [0.96, 4.14, 23.36], [0.98, 8.09, 24.12], [0.99, 0.55, 24.68], [0.9, 4.35, 25.11], [2.95, 8.23, 25.39], [0.97, 6.12, 25.82], [2.94, 4.33, 25.44], [0.99, 9.85, 25.93], [2.96, 0.29, 26.22], [0.98, 2.66, 26.03], [2.99, 9.74, 26.5], [2.92, 6.46, 27.19], [2.94, 2.61, 27.34], [3.01, 8.86, 28.0], [3.12, 4.55, 28.27], [3.06, 8.43, 46.31], [1.09, 10.32, 46.54], [1.11, 10.33, 43.83], [3.06, 8.42, 43.74], [3.05, 0.84, 41.07], [1.09, 10.32, 41.07], [1.09, 10.32, 38.34], [3.05, 0.84, 38.34], [3.05, 0.84, 35.62], [1.09, 10.32, 35.62], [1.09, 10.21, 32.97], [3.05, 0.89, 33.02], [3.05, 0.58, 30.6], [1.09, 10.35, 30.35], [3.06, 4.64, 46.31], [1.09, 6.53, 46.54], [1.11, 6.54, 43.83], [3.06, 4.63, 43.74], [3.05, 8.43, 41.07], [1.09, 6.53, 41.07], [1.09, 6.53, 38.34], [3.05, 8.43, 38.34], [3.05, 8.43, 35.62], [1.09, 6.53, 35.62], [1.1, 6.6, 32.93], [3.06, 8.38, 32.91], [3.06, 8.71, 29.86], [1.11, 6.7, 29.92], [3.06, 0.84, 46.31], [1.09, 2.73, 46.54], [1.11, 2.75, 43.83], [3.06, 0.84, 43.74], [3.05, 4.63, 41.07], [1.09, 2.74, 41.07], [1.09, 2.74, 38.34], [3.05, 4.63, 38.34], [3.05, 4.63, 35.62], [1.09, 2.74, 35.62], [1.09, 2.76, 33.04], [3.06, 4.61, 32.74], [3.29, 4.72, 30.08], [1.05, 2.41, 29.93]], "relaxed_positions_A": [[2.15, 6.86, 7.22], [1.03, 2.66, 7.22], [1.01, 8.63, 7.92], [1.02, 4.95, 8.08], [1.01, 1.66, 8.64], [2.92, 8.74, 9.23], [1.0, 11.03, 8.84], [2.96, 1.52, 9.22], [0.92, 7.02, 9.69], [2.93, 5.19, 9.47], [1.0, 3.17, 9.79], [2.89, 6.99, 10.06], [2.95, 10.84, 10.47], [2.95, 3.27, 11.08], [2.91, 7.2, 11.81], [0.99, 10.2, 11.94], [2.94, 1.16, 12.19], [0.98, 3.76, 12.51], [0.98, 8.13, 13.15], [0.98, 0.7, 13.59], [0.98, 4.23, 14.23], [2.94, 8.29, 14.51], [0.98, 6.08, 14.59], [2.94, 4.27, 14.71], [0.98, 9.96, 14.98], [2.94, 0.39, 15.1], [0.98, 2.6, 15.19], [2.94, 9.92, 15.47], [2.94, 6.38, 16.1], [2.94, 2.44, 16.54], [2.94, 9.44, 17.19], [0.98, 6.85, 17.5], [2.94, 4.53, 17.69], [0.98, 1.93, 18.0], [0.98, 8.94, 18.65], [0.98, 4.99, 19.09], [0.98, 1.46, 19.72], [2.94, 8.77, 20.0], [0.98, 10.99, 20.09], [2.94, 1.42, 20.21], [0.98, 7.11, 20.48], [2.94, 5.3, 20.6], [0.98, 3.09, 20.69], [2.94, 7.14, 20.97], [2.94, 10.68, 21.6], [2.94, 3.25, 22.04], [2.94, 7.62, 22.69], [0.98, 10.2, 22.99], [2.94, 1.16, 23.25], [0.98, 4.07, 23.4], [0.98, 8.1, 24.1], [0.99, 0.57, 24.67], [0.96, 4.33, 25.15], [2.95, 8.24, 25.39], [0.98, 6.12, 25.82], [2.94, 4.32, 25.49], [0.99, 9.86, 25.93], [2.95, 0.31, 26.25], [0.98, 2.66, 26.09], [2.97, 9.75, 26.49], [2.94, 6.45, 27.16], [2.94, 2.6, 27.37], [2.99, 8.84, 27.99], [3.04, 4.56, 28.31], [3.05, 8.43, 46.36], [1.09, 10.32, 46.59], [1.1, 10.33, 43.88], [3.05, 8.43, 43.8], [3.05, 0.84, 41.12], [1.09, 10.32, 41.12], [1.09, 10.32, 38.4], [3.05, 0.84, 38.4], [3.05, 0.84, 35.68], [1.09, 10.32, 35.68], [1.09, 10.22, 32.97], [3.03, 0.89, 33.07], [3.05, 0.61, 30.62], [1.09, 10.37, 30.36], [3.05, 4.64, 46.36], [1.09, 6.53, 46.59], [1.1, 6.54, 43.88], [3.05, 4.63, 43.8], [3.05, 8.43, 41.12], [1.09, 6.53, 41.12], [1.09, 6.53, 38.4], [3.05, 8.43, 38.4], [3.05, 8.43, 35.68], [1.09, 6.53, 35.68], [1.09, 6.6, 32.82], [3.05, 8.4, 32.98], [3.06, 8.72, 29.83], [1.08, 6.7, 29.99], [3.05, 0.84, 46.36], [1.09, 2.74, 46.59], [1.1, 2.75, 43.88], [3.05, 0.84, 43.8], [3.05, 4.64, 41.12], [1.09, 2.74, 41.12], [1.09, 2.74, 38.4], [3.05, 4.64, 38.4], [3.05, 4.64, 35.68], [1.09, 2.74, 35.68], [1.08, 2.76, 32.99], [3.04, 4.62, 32.79], [3.23, 4.76, 30.1], [1.01, 2.44, 30.01]], "largest_force_eV_per_A": 0.026}, "notes_on_the_results": {"warnings": ["La₂TiO₅'s bare levels, and so the dipole, are those of its partly filled plane, and may be far from a real surface's. So may the line-up, where the crystals hardly bond.", "Alone, the slab of La₂TiO₅ has rearranged, moving an atom of O by 1.7 Å. Its bare levels are that slab's, and the work is measured against it."]}, "run_times": ["structure search with the learned potential PET-MAD and D3 (106 atoms): 174 s on 16 vCPUs (AMD EPYC).", "r²SCAN+rVV10 potentials and edges of a bulk crystal in our DFT code, 2 runs (2 to 32 atoms): 5 to 9 s each on 16 vCPUs (AMD EPYC).", "HSE06 band edges of a bulk crystal in our DFT code (32 atoms): 17 s on 60 vCPUs (AMD EPYC).", "HSE06 band edges of a bulk crystal in our DFT code (2 atoms): 5 s on 16 vCPUs (AMD EPYC).", "r²SCAN+rVV10 relaxation of a slab in our DFT code, 3 runs (42 to 106 atoms): 23 to 317 s each on 16 vCPUs (AMD EPYC, Intel Xeon).", "r²SCAN+rVV10 single point of a slab in our DFT code, 3 runs (42 to 106 atoms): 14 to 83 s each on 16 vCPUs (AMD EPYC, Intel Xeon)."]}